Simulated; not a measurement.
{"series": "The size of an interstitial Si in crystals with a gap, at the charge +2", "what_changes": "the host", "about": "These values are gathered from the members' own records, and the series may have further members that aren't given here. A pair of members is compared in the methods that have both. The methods disagree on it if two put it in opposite orders, each by more than any stated margin, and it's otherwise too close to tell if one is within that margin. Signs are counted likewise. A percentage is null where the mean size is within the margin. Agreement between methods doesn't show that they're right.", "quantities": [{"quantity": "the relaxation volume with the Fermi level tied to the conduction band's edge, in Å³", "methods_and_checks": ["Plane-wave PAW DFT, from supercells' stresses, with each method on its own lattice. Against measurements, and as a share of their mean size, HSE06 missed the volumes of 12 dopants in Si, Ge, GaAs and diamond by 20% on average, the pressure shifts of 16 levels in Si, Ge, GaAs and InP by 19%, and the traceless dipoles of 6 defects in Si and diamond by 26%, with every clear sign right. Most of those levels' shifts are largely the band's own. No other host was checked, and so no oxide or nitride."], "members": [{"member": "3C-SiC", "HSE06": 7.4, "DD-r²SCAN": 7.6, "r²SCAN": 7.9}, {"member": "4H-SiC", "HSE06": 12.2, "DD-r²SCAN": 12.4, "r²SCAN": 12.6}, {"member": "SiGe ordered as zinc blende"}, {"member": "silicon", "HSE06": 6.8, "DD-r²SCAN": 6.6, "r²SCAN": 6.5}, {"member": "α-quartz", "note": "This volume may depend on the supercell."}, {"member": "β-Si3N4", "HSE06": 8.6, "DD-r²SCAN": 8.9, "r²SCAN": 9.2}]}]}